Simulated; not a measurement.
{"formula": "SiSb2", "space_group": "Pbam", "property": "band gap", "method": {"name": "HSE06, without phonons or spin–orbit coupling, but for the values that name the coupling", "program": "dft", "known_error": "In our tests on 27 semiconductors to which it gave under 1 eV, HSE06 missed the measured gap by 0.2 eV on average."}, "notes": ["HSE06's band edges were sought on its k-mesh, at points where the ground state's bands lie at or near their edges, and where its own levels pointed to a narrower gap. So a place that symmetry doesn't fix is usually taken from those bands, and is only rough.", "The change that spin–orbit coupling makes to the gap is from HSE06 made self-consistent with it.", "Coordinates of k are in the reciprocal axes of the conventional cell."], "values": {"band_gap_eV": 0.81, "gap_type": "indirect", "valence_top_at": "Γ", "conduction_bottom_at": "near k = (0, 0, 0.37)", "least_direct_gap_eV": 0.9, "least_direct_gap_at": "Γ", "band_gap_with_spin_orbit_eV": 0.8, "least_direct_gap_with_spin_orbit_eV": 0.9}, "structure": {"cell": {"a": 10.831, "b": 16.053, "c": 4.067}, "sites": [["Si", "4g", 0.0897, 0.1381, 0], ["Si", "4h", 0.1898, 0.7615, 0.5], ["Sb", "4g", 0.1633, 0.2903, 0], ["Sb", "4g", 0.2727, 0.0331, 0], ["Sb", "4h", 0.0533, 0.8957, 0.5], ["Sb", "4h", 0.0849, 0.6127, 0.5]], "relaxed_in": "r²SCAN+rVV10", "starting_structure": "a guess, made by putting other elements into another crystal's structure, and relaxing or resizing it with learned potentials"}, "ground_state": {"method": "r²SCAN+rVV10", "program": "dft", "energy_above_hull_meV_per_atom": 102, "band_gap_eV": 0.59, "band_gap_with_spin_orbit_eV": 0.58, "magnetic_order": "none"}, "run_times": {"this_property": ["HSE06 single point with band energies (24 atoms, 12 k-points, bands at 7 k-points): 80 s on 32 vCPUs (Intel Xeon).", "HSE06 single point with band energies (24 atoms, 6 k-points, bands at 1 k-point): 24 s on 16 vCPUs (Intel Xeon).", "HSE06+SOC single point with band energies (24 atoms, 6 k-points, bands at 1 k-point): 92 s on 32 vCPUs (Intel Xeon).", "Together these used 98 vCPU-minutes."]}}